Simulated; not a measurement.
{"film": "amorphous In–Zn oxide (In:Zn = 1:2)", "defect": "one added F", "series": "Added F atoms in amorphous In–Zn oxide (In:Zn = 1:2), from site to site", "method": "Plane-wave PAW DFT in our DFT code, at the one k-point (¼, ¼, ¼) and at the film's own fixed lattice. r²SCAN found the structures, with the middle of a smooth cutoff at 330 eV in the searches and then at 540 eV. HSE06, DD-PBE0 and HISS are single points at those structures, at 510 eV. DD-PBE0 has 1/ε∞ = 0.249 of exact exchange, by the film's calculated ε∞, and HISS is a double range-separated hybrid. An even number of electrons was relaxed without spin, and then tested for a lower magnetic state in r²SCAN, but not in the hybrids. \"HSE06, relaxed\" is no single point, but has each structure converged again in HSE06. At each charge DFT relaxed starting structures about the site. Where a first round of those gave a form of the wanted sort, with an even number of electrons, a learned potential proposed more. The lowest form of that sort was taken, which needn't be the lowest in the cell. Where hops were searched, it then settled, step by step, into any lower minimum that it reaches with its charge kept, either over less than 0.2 eV or, if that minimum is no hop away, by a way no higher than its lowest hop. The film wasn't annealed about it. Only the ion F⁻ was searched, between the film's atoms or in the place of an O that it pushes out. The first starts lay within about 3.5 Å of the chosen O, and were followed wherever they relaxed to. A hop moves the defect by over 1.5 Å, or changes which anions are bonded to each other. It keeps its charge all the way, and in r²SCAN has a barrier back of at least 0.15 eV. Ways on which the charge leaves for a band weren't aimed at, and don't count. A move of under 2.5 Å counts only if the ion both loses a metal and gains one. Changing places with an O was hardly searched. A hop may only cross the void that it's in, and leaving that can take several times as much, so the lowest doesn't show how mobile it is. A hop's barrier is r²SCAN's highest saddle over the start, with no zero-point energy or correction for images. Where it has several, those within 0.1 eV of that one were tested too, and some lower ones, as where its prefactor is large. Its rate adds the waiting time over any of them that lengthens the wait by a quarter or more in some method. An untested one may still be the slowest. A rate is along that one way, and counts no time in any minimum but the start. A hop's end may fall further. A single hop may be undone, so these aren't the activation energies of diffusion. Climbing-image nudged elastic bands (NEBs) ran towards the likeliest neighbouring minima. A saddle was sought at each hump, and any that converged was relaxed down both sides, until saddles, or NEBs with no hump, joined the two ends, or a few rounds had run. The lowest hops found are given, with each sort of end in turn. Rates are from harmonic transition-state theory with quantum modes and no thermal expansion, times Skodje and Truhlar's tunnelling factor for a parabolic barrier. A prefactor is one saddle's rate divided by exp(−barrier/kT), so it includes the zero-point energy, which the barrier leaves out. Every method's rate has r²SCAN's prefactor, in which any other mode within 15 cm⁻¹ of zero counts as 15. The modes are the whole cell's, at the lower cutoff. Structures and charges are r²SCAN's. A way that was still unjoined after a few rounds of NEBs was dropped, unless those put it under every joined hop, in which case more were run. In, Ga and Zn count as bonded to O, F or N within 2.65, 2.35 and 2.5 Å, and to Cl within 0.35 more. Two anions are bonded within 2.1 Å, or 2.3 with Cl. A metal's count of O leaves out an added O₂. Its bond to O is broken or made if it passes that length by 0.15 Å on both sides.", "film's_making": "The film is modelled by 7 cubic, periodic and stoichiometric cells of 156 atoms, with no surface and no hydrogen of their own. A learned potential cooled each from a melt, at 10 K/ps from 1,900 to 700 K, at no pressure. 1 more of this film's cells was dropped for beginning to crystallise. r²SCAN relaxed the cells to zero pressure, though a cube keeps a shear stress of about 1 GPa, and aged them: it put a vacancy (neutral, and +2) or a proton at each O, or a hydride beside each metal atom, relaxed, undid that and relaxed again, and kept any form that was over 0.04 eV lower with no O–O or metal–metal bond. A wider search can still find lower ones. A sputtered or ALD film isn't made so, and its structure may differ.", "known_errors": "At 14 sites of seven such defects in two compositions, r²SCAN's search was repeated with about twice the starts and paths. Two, of F and Cl in an O's place, found lower starts and hadn't ended. Of the others' 14 lowest barriers, eight stayed within 0.05 eV, and six fell, by 3 to 23%, so a lower hop is often missed. Converged again in cells four times as large, in r²SCAN at the lower cutoff, 13 barriers moved by 0.06 eV (root mean square; 4% of their mean), and one of them by about 20%. Another, which moves 26 atoms, didn't converge there. At the same structures, 94 r²SCAN barriers, none of them O₂'s, differed in VASP by 0.05 eV (root mean square; 4% of their mean), and the oxide ion's by 9%. Against the RPA at the same structures, 131 barriers of F, Cl, N₂ and the oxide ion differed by 8% in r²SCAN, 4% in HSE06, 5% in DD-PBE0 and 14% in HISS (root mean squares, over their mean of 1.3 eV). These defects' prefactors weren't tested, and nor was the harmonic approximation.", "lab_check": "We know of no measured barrier or rate that is surely this defect's, so these values are unchecked.", "cell": {"atoms": "In24 Zn48 O84", "side_Å": 12.44, "film's_density_g/cm³": 6.17}, "site": "cell 3, site 80, an O that was chosen at random, apart from its cell's others", "charges": [{"charge": "−1", "start": {"it_is": "a fluoride ion", "its_anions": [{"atom": "F", "its_metals_(and_how_many_O_each_has)": "Zn at 2.02 Å (4 O), Zn at 2.13 Å (4 O), Zn at 2.48 Å (4 O)", "Bader_charge_e": -0.81}]}, "search": "21 relaxations at neighbouring places, 26 NEBs and 27 saddles, some of which may be the same", "hops": [{"hop": "F moves to another place", "its_move_Å": 2.89, "its_metals": {"kept": "none", "lost": "Zn3", "gained": "Zn2"}, "saddles_on_the_way": 1, "film's_change": {"furthest_move": "F by 2.89 Å", "move_over_0.5_Å": "1 F and 1 Zn", "bonds_broken": "1 Zn–O"}, "saddle": {"its_unstable_mode_moves_most": "F", "its_anions": [{"atom": "F", "its_metals_(and_how_many_O_each_has)": "Zn at 2.01 Å (3 O), Zn at 2.17 Å (3 O)", "Bader_charge_e": -0.81}], "atoms_within_3.5_Å_of_the_moving_F_xyz": "F 0.00 0.00 0.00; Zn -1.94 0.30 0.42; Zn 0.87 -0.58 1.90; Zn -0.13 1.44 -2.09; O 2.44 0.27 0.94; O -0.12 -2.23 1.42; Zn 2.41 -0.95 -0.60; O -1.98 1.12 -1.40; O 0.73 2.62 -0.84; Zn -0.99 -2.72 -0.40; O -2.53 -1.60 0.25; Zn 2.27 2.01 0.16; O -1.57 -0.31 2.82", "imaginary_wavenumber_cm⁻¹": 54}, "end": {"it_is": "a fluoride ion", "its_anions": [{"atom": "F", "its_metals_(and_how_many_O_each_has)": "Zn at 1.95 Å (3 O), Zn at 2.03 Å (3 O)", "Bader_charge_e": -0.8}]}, "end_over_the_start_eV": {"r²SCAN": 0.29, "HSE06": 0.27, "DD-PBE0": 0.27, "HISS": 0.22, "HSE06, relaxed": 0.27}, "barrier_eV": {"r²SCAN": 0.46, "HSE06": 0.44, "DD-PBE0": 0.44, "HISS": 0.42}, "barrier's_range_across_methods": {"eV": 0.04, "percent_of_their_mean": 10}, "zero-point_change_eV": 0.0, "rates": {"100 °C": {"prefactor_THz": 5.7, "log10_of_the_rate_per_second": {"r²SCAN": 6.5, "HSE06": 6.8, "DD-PBE0": 6.8, "HISS": 7.1}, "range_in_decades": 0.6}, "250 °C": {"prefactor_THz": 6.0, "log10_of_the_rate_per_second": {"r²SCAN": 8.3, "HSE06": 8.5, "DD-PBE0": 8.5, "HISS": 8.8}, "range_in_decades": 0.4}, "400 °C": {"prefactor_THz": 6.1, "log10_of_the_rate_per_second": {"r²SCAN": 9.3, "HSE06": 9.5, "DD-PBE0": 9.5, "HISS": 9.7}, "range_in_decades": 0.3}}, "notes": ["At the saddle, a run in relaxed HSE06 failed."]}, {"hop": "F moves to another place", "its_move_Å": 4.91, "its_metals": {"kept": "none", "lost": "Zn3", "gained": "Zn3"}, "saddles_on_the_way": 3, "film's_change": {"furthest_move": "F by 4.91 Å", "move_over_0.5_Å": "1 F, 3 O, 2 Zn and 1 In", "bonds_broken": "1 In–O and 5 Zn–O", "bonds_made": "3 Zn–O"}, "saddle": {"its_unstable_mode_moves_most": "F", "its_anions": [{"atom": "F", "its_metals_(and_how_many_O_each_has)": "Zn at 1.93 Å (3 O), Zn at 2.06 Å (3 O), Zn at 2.18 Å (4 O)", "Bader_charge_e": -0.8}], "atoms_within_3.5_Å_of_the_moving_F_xyz": "F 0.00 0.00 0.00; Zn -1.55 1.08 0.38; Zn 1.88 0.69 -0.49; Zn 0.53 -1.49 -1.50; O 2.05 -1.21 -0.23; O -0.46 1.97 1.72; O -1.55 -1.40 -1.69; O -1.63 1.78 -1.41; Zn 1.55 -1.77 1.61; Zn -1.20 0.37 -2.78; O 2.19 1.87 1.03; Zn 1.05 1.23 2.65; O -2.98 0.09 1.20; O 0.56 -0.48 -3.18; Zn 0.63 3.28 0.61; O 1.25 -0.60 3.16", "imaginary_wavenumber_cm⁻¹": 35}, "end": {"it_is": "a fluoride ion", "its_anions": [{"atom": "F", "its_metals_(and_how_many_O_each_has)": "Zn at 1.99 Å (5 O), Zn at 2.01 Å (3 O), Zn at 2.38 Å (4 O)", "Bader_charge_e": -0.8}]}, "end_over_the_start_eV": {"r²SCAN": 0.65, "HSE06": 0.55, "DD-PBE0": 0.55, "HISS": 0.32}, "barrier_eV": {"r²SCAN": 1.25, "HSE06": 1.14, "DD-PBE0": 1.14, "HISS": 0.93, "HSE06, relaxed": 1.13}, "barrier's_range_across_methods": {"eV": 0.32, "percent_of_their_mean": 28}, "zero-point_change_eV": 0.11, "rates": {"100 °C": {"prefactor_THz": 0.0087, "log10_of_the_rate_per_second": {"r²SCAN": -6.9, "HSE06": -5.4, "DD-PBE0": -5.4, "HISS": -2.6, "HSE06, relaxed": -5.4}, "range_in_decades": 4.3}, "250 °C": {"prefactor_THz": 0.014, "log10_of_the_rate_per_second": {"r²SCAN": -1.9, "HSE06": -0.8, "DD-PBE0": -0.8, "HISS": 1.2, "HSE06, relaxed": -0.8}, "range_in_decades": 3.0}, "400 °C": {"prefactor_THz": 0.017, "log10_of_the_rate_per_second": {"r²SCAN": 0.9, "HSE06": 1.7, "DD-PBE0": 1.7, "HISS": 3.3, "HSE06, relaxed": 1.7}, "range_in_decades": 2.4}}, "notes": ["At the end, relaxing in HSE06 led to another structure, with a move of 0.6 Å, so that has no value."]}], "barriers_of_the_other_hops_that_were_found,_in_r²SCAN_at_the_lower_cutoff_eV": [1.36, 1.76, 1.97, 2.29, 2.38, 2.62]}], "note_on_the_runs": "A run of rough relaxations has up to four, with the time of all and the steps of the longest.", "run_times": ["rough r²SCAN relaxations of a search, in our DFT code, 6 runs (157 atoms): 293 to 1,021 s each on 4 vCPUs (AMD EPYC 9755, Intel Xeon).", "rough r²SCAN bands, with their saddles and descents, in our DFT code, 26 runs (157 atoms): 216 to 3,756 s each on 4 vCPUs (AMD EPYC, AMD EPYC 9755, Intel Xeon).", "r²SCAN saddle search and single point, in our DFT code, 2 runs (157 atoms): 218 to 336 s each on 8 vCPUs (AMD EPYC, Intel Xeon).", "single points in HSE06, DD-PBE0, HISS, with the search for lower states, in our DFT code, 4 runs (157 atoms): 36 to 49 s each on one H100.", "r²SCAN relaxation and single point, in our DFT code, 2 runs (157 atoms): 176 to 197 s each on 8 vCPUs (AMD EPYC, Intel Xeon).", "HSE06 relaxation and single point, in our DFT code, 2 runs (157 atoms): 24 to 26 s each on one H100.", "the whole cell's rough r²SCAN force constants, by finite differences, in our DFT code, 3 runs (157 atoms): 166 to 183 s each on one H100.", "HSE06 saddle search and single point, in our DFT code (157 atoms): 43 s on one H100."]}